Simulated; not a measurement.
{"series": "Adsorption of trimethylsilyl compounds, Me3SiX, on fluorinated β-Ga₂O₃(010), with 2.9 terminal F and 8.7 bridging F per nm²", "what_changes": "the group X", "about": "These values are gathered from the members' own records, and the series may have further members that aren't given here. A pair of members is compared in the methods that have both. The methods disagree on it if two put it in opposite orders, each by more than any stated margin, and it's otherwise too close to tell if one is within that margin. Signs are counted likewise. A percentage is null where the mean size is within the margin. Agreement between methods doesn't show that they're right.", "quantities": [{"quantity": "adsorption energy, in eV", "methods_and_checks": ["Plane-wave PAW DFT, with one adsorbate in a periodic slab's cell. A learned potential proposed the poses, r²SCAN+rVV10 relaxed the best, and the other functionals took its lowest structure, which they relaxed again on metals and left as it was elsewhere, so another form may be lower in them. Each value is for the lowest structure found in which the adsorbate stays whole, counted from the clean slab and the free adsorbate, and is negative for binding. A member that reacted in every start, or in effect in its lowest structure, is missing. Reactions weren't searched for and no barrier was calculated, so a member with no remark on a lower product may be only metastable too. Members can also differ in their cell, as each one's coverage shows, and unlike surfaces in their slab's thickness and in how fully they're ended."], "members": [{"member": "SiHMe3", "note": "0.7 per nm²; H bonded to the surface's Ga at 1.71 Å; counted from a metastable form of the clean slab; the search also met a lower product of a reaction, at -2.00 eV in r²SCAN+rVV10; its class is unchecked against measurements", "r²SCAN+rVV10": -1.2, "rev-vdW-DF2": -1.04, "RPBE-D3": -0.95, "HSE06-D3": -1.16, "ωB97M-V": -1.11}, {"member": "SiMe4", "note": "0.7 per nm²; C bonded to the surface's Ga at 2.14 Å, with 1 Ga–F bond of the slab opened; counted from a metastable form of the clean slab; its class is unchecked against measurements", "r²SCAN+rVV10": -0.84, "rev-vdW-DF2": -0.6, "RPBE-D3": -0.48, "HSE06-D3": -0.85, "ωB97M-V": -0.71}, {"member": "SiMe3Cl", "note": "0.7 per nm²; Cl bonded to the surface's Ga at 2.44 Å; counted from a metastable form of the clean slab; the search also met a lower product of a reaction, at -1.94 eV in r²SCAN+rVV10; its class is unchecked against measurements", "r²SCAN+rVV10": -1.06, "rev-vdW-DF2": -0.84, "RPBE-D3": -0.68, "HSE06-D3": -1.0, "ωB97M-V": -1.03}, {"member": "SiMe3(NMe2)", "note": "0.7 per nm²; N bonded to the surface's Ga at 2.06 Å; counted from a metastable form of the clean slab; its class is unchecked against measurements", "r²SCAN+rVV10": -1.85, "rev-vdW-DF2": -1.57, "RPBE-D3": -1.42, "HSE06-D3": -1.73, "ωB97M-V": -1.85}], "agreement": {"margin": 0.05, "all methods": {"on_each_member's_sign": {"agree": 4, "disagree": 0}, "on_each_pair's_order": {"agree": 6, "disagree": 0}}, "rev-vdW-DF2 against r²SCAN+rVV10": {"on_each_member's_sign": {"agree": 4, "disagree": 0}, "on_each_pair's_order": {"agree": 6, "disagree": 0}, "mean_difference": 0.225, "mean_absolute_difference_as_percent_of_the_mean_size": 18.2, "mean_absolute_difference_in_changes_between_members_as_percent_of_their_mean_size": 12.0}, "RPBE-D3 against r²SCAN+rVV10": {"on_each_member's_sign": {"agree": 4, "disagree": 0}, "on_each_pair's_order": {"agree": 6, "disagree": 0}, "mean_difference": 0.355, "mean_absolute_difference_as_percent_of_the_mean_size": 28.7, "mean_absolute_difference_in_changes_between_members_as_percent_of_their_mean_size": 17.7}, "HSE06-D3 against r²SCAN+rVV10": {"on_each_member's_sign": {"agree": 4, "disagree": 0}, "on_each_pair's_order": {"agree": 6, "disagree": 0}, "mean_difference": 0.0525, "mean_absolute_difference_as_percent_of_the_mean_size": 4.6, "mean_absolute_difference_in_changes_between_members_as_percent_of_their_mean_size": 12.9}, "ωB97M-V against r²SCAN+rVV10": {"on_each_member's_sign": {"agree": 4, "disagree": 0}, "on_each_pair's_order": {"agree": 6, "disagree": 0}, "mean_difference": 0.0625, "mean_absolute_difference_as_percent_of_the_mean_size": 5.1, "mean_absolute_difference_in_changes_between_members_as_percent_of_their_mean_size": 14.2}}}]}